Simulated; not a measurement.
{"material": "Imma NiFe₂O₄(100) [spinel (110)] on P-43m Cu₃TaTe₄(110)", "family": "junctions of semiconductors and insulators", "design": {"substrate": "Cu3TaTe4", "film": "NiFe2O4", "fit": 1}, "method": "One abrupt interface between two stoichiometric slabs in vacuum, at 0 K, with the film strained to the substrate. Indices are on the axes of each space group's standard setting. Each crystal was relaxed beforehand in r²SCAN+rVV10 in VASP. The learned potential PET-MAD ranked its faces and endings, and with D3 chose the arrangement, and but for magnetic metals and some other magnets set the film's thinning and inner displacements and each slab's far face, which DFT holds as they are. r²SCAN+rVV10 in our DFT code (PAW, 480 eV, dipole correction) relaxed up to 6 Å on each side of the interface, and the same atoms of each slab alone, for up to three pairs of endings. The values are those of the pair with the highest work of separation less the cost of its two cuts, which is the potential's less what the bare slabs gain in DFT. Band edges are those of the unstrained bulk crystals in HSE06, plus any spin–orbit shift from r²SCAN in VASP, lined up by the atoms' potentials in each slab's middle, and followed to the interface along any field there.", "check_against_measurements": {"summary": "The valence offsets were compared with published measurements on 103 pairs, whatever face was measured, and the conduction offsets on 40, many of them derived from measured gaps. They were 0.91 and 0.93 eV off (root mean square). Half of the valence offsets were within 0.38 eV, but 19 missed by over 1 eV, and the worst by 3.9 eV. Sorted afterwards, those with a face that is said to be made neutral by a partly filled plane, or with a warning of a field, did no better than predicting no change, and those with a gap of over 6 eV were about 1.2 eV off. The work and the dipole are unchecked. About a fifth of the library was added after this comparison: most of its magnets, ordered alloys and semimetals, every crystal of over 24 atoms, and those with Pr, Nd or a noble gas.", "properties": {"valence offset": {"bar": "missed, with a mean error in a change of 0.92 eV, against a bar of 0.35 and 1.76 for predicting no change", "least_change_taken_as_resolved": "0.95 eV"}, "conduction offset": {"bar": "missed, with a mean error in a change of 0.70 eV, against a bar of 0.35 and 1.42 for predicting no change", "least_change_taken_as_resolved": "0.95 eV"}}}, "warnings": ["HSE06 can miss a magnet's gap by over 1 eV. It makes those of iron(III)'s and chromium(III)'s oxides too wide, and those of manganese(II)'s compounds too narrow.", "NiFe₂O₄ is an ordered cell, which stands for a crystal whose mixed atoms are usually disordered.", "Nothing tests how far the two crystals would react in time, or whether this interface could be grown. Other faces, endings or oxygen contents can give very different values."], "caution": "Some of these results are doubtful; see the notes after them.", "substrate": {"formula": "Cu3TaTe4", "space_group": "P-43m", "lattice_lengths_A": [5.907, 5.907, 5.907], "face": "(110)", "cells_in_the_ending": 1, "outer_planes_before_relaxing": "CuTe, CuTaTe₂ at 2.2 Å (the cut goes through a plane of Cu₂Te₂, and leaves it partly filled, with CuTe)", "on_the_relaxed_bare_face": "each element's outermost atom lies at a depth of 0.0 Å for Te, 0.5 Å for Cu and 2.2 Å for Ta", "hse06_gap_eV": 1.63, "r2scan_rvv10_gap_without_spin_orbit_coupling_eV": 1.26, "spin_orbit_coupling_included": true, "bare_ionisation_energy_eV": 4.85, "bare_electron_affinity_eV": 3.22}, "film": {"formula": "NiFe2O4", "space_group": "Imma", "lattice_lengths_A": [5.864, 5.865, 8.24], "face": "(100)", "cells_in_the_ending": 1, "outer_planes_before_relaxing": "FeO₂, Ni₂Fe₂O₄ at 1.5 Å, Fe₂O₄ at 3.0 Å (the cut goes through a plane of Fe₂O₄, and leaves it partly filled, with FeO₂)", "on_the_relaxed_bare_face": "each element's outermost atom lies at a depth of 0.0 Å for O, 0.1 Å for Fe and 1.5 Å for Ni", "note": "The lattice lengths are the unstrained crystal's, and the bare levels the strained film's.", "hse06_gap_eV": 2.51, "r2scan_rvv10_gap_without_spin_orbit_coupling_eV": 0.65, "spin_orbit_coupling_included": false, "bare_ionisation_energy_eV": 6.85, "bare_electron_affinity_eV": 4.34}, "fit": "1 cell of NiFe₂O₄(100) on 1 of Cu₃TaTe₄(110), with [010] along [001], in 49.4 Å² and 160 atoms; the film is strained by +1.4% and +0.7% in the plane and −0.1% along its normal", "values": {"valence_offset_eV": -1.21, "conduction_offset_eV": -0.33, "work_of_separation_J_per_m2": 1.08, "shortest_distance_across_A": 1.95, "interface_dipole_eV": 0.79, "alignment": "staggered (type II), with the lower conduction edge in NiFe₂O₄ and the higher valence edge in Cu₃TaTe₄"}, "standard_errors": {}, "definitions": {"valence_offset_eV": "The film's valence edge less the substrate's.", "conduction_offset_eV": "The film's conduction edge less the substrate's.", "work_of_separation_J_per_m2": "The energy to part the interface into two relaxed slabs, with the film still strained.", "shortest_distance_across_A": "The shortest distance between an atom of the substrate and one of the film.", "interface_dipole_eV": "How far joining raises the film's levels against the substrate's, from where a common vacuum level puts them."}, "search": ["the learned potential PET-MAD, with D3's dispersion, relaxed 32 placings, and has a work of separation of 0.98 J/m² for this one", "Cu₃TaTe₄ ends, before relaxing and in one cell of its face, in CuTe, CuTaTe₂ at 2.2 Å (the cut goes through a plane of Cu₂Te₂, and leaves it partly filled, with CuTe)", "NiFe₂O₄ ends, before relaxing and in one cell of its face, in FeO₂, Ni₂Fe₂O₄ at 1.5 Å, Fe₂O₄ at 3.0 Å (the cut goes through a plane of Fe₂O₄, and leaves it partly filled, with FeO₂)", "NiFe₂O₄'s indices are on its ordered cell's axes, and its (100) is the (110) face of its parent spinel", "the potential has no spin, and was given Mg in place of Ni and Ga in place of Fe"], "other_endings": [], "bonding": "shortest distance across 1.95 Å (O–Cu, the film's atom first); contacts within 1.17 times their covalent radii and 0.7 Å of both atoms' shortest: O–Cu 2.0 per nm² at 1.95 Å, O–Ta 2.0 per nm² at 2.09 Å, Fe–Te 4.1 per nm² at 2.70–2.77 Å", "magnetism": ["bulk NiFe₂O₄ is ferrimagnetic, with 1.5 µB on Ni, 4.0 µB on Fe and 3.8 µB on Fe (opposed) and 2.0 µB for each formula unit, which came lowest from 7 collinear starts in VASP's r²SCAN before it was relaxed, by 57 meV for each magnetic atom; longer and non-collinear orders weren't tried, and the real crystal's may differ", "in our DFT code's spheres, which differ from VASP's, its magnetic atoms nearest the interface have 3.6 µB on Fe, against 3.4 µB on Fe at the bare face; inside the slab they have 3.5 to 3.8 µB on Fe and 1.6 µB on Ni", "with spins started as in the bulk, the joined cell has 31.9 µB, and its parts 32.0"], "moments_of_the_structures_atoms_bohr_magnetons": [0.0, 0.0, 0.0, 0.0, 0.0, -0.0, 0.0, 0.0, 0.0, 0.0, 0.0, 0.0, 0.0, 0.0, 0.0, 0.0, 0.0, 0.0, 0.0, 0.0, 0.0, 0.0, 0.0, 0.0, 0.0, 0.0, 0.0, 0.0, -0.0, 0.0, 0.0, 0.0, 0.0, 0.0, 0.0, 0.0, 0.0, 0.0, -0.0, 0.0, 0.01, 0.0, 0.0, -0.01, -0.0, 0.04, 0.01, -0.04, 0.05, 3.34, 0.25, 1.55, 1.55, -3.27, -3.52, 0.05, 0.06, 0.05, 0.06, 0.03, 0.11, 3.68, 3.72, -0.01, 0.1, 1.55, 1.55, -3.55, -3.53, 0.11, 0.06, 0.11, 0.06, 0.04, 0.04, 3.74, 3.75, 0.06, 0.03, 1.56, 1.56, -3.54, -3.54, 0.1, 0.11, 0.1, 0.11, 0.04, 0.04, 3.75, 3.75, 0.04, 0.04, 1.56, 1.56, -3.54, -3.54, 0.11, 0.11, 0.11, 0.11, 0.04, 0.04, 3.75, 3.75, 0.04, 0.04, 1.56, 1.56, -3.54, -3.54, 0.11, 0.11, 0.11, 0.11, 0.04, 0.04, 3.75, 3.75, 0.04, 0.04, 1.56, 1.56, -3.54, -3.54, 0.1, 0.11, 0.1, 0.11, 0.04, 0.05, 3.75, 3.74, 0.04, 0.04, 1.55, 1.56, -3.55, -3.55, 0.11, 0.07, 0.12, 0.07, 0.06, 0.01, 3.73, 3.71, 0.13, 0.03, 1.49, 1.52, -3.36, -3.48, 0.01, 0.08, 0.02, 0.13, 0.23, 3.56, 0.02], "structure": {"cell_A": [[5.907, 0.0, 0.0], [0.0, 8.354, 0.0], [0.0, 0.0, 64.0]], "symbols": "Te Cu Cu Ta Te Te Te Cu Cu Te Cu Ta Te Te Te Cu Cu Te Cu Ta Te Te Te Cu Cu Te Cu Ta Te Te Te Cu Cu Te Cu Ta Te Te Te Cu Cu Te Cu Ta Te Te Cu Te O Fe O Ni Ni Fe Fe O O O O O O Fe Fe O O Ni Ni Fe Fe O O O O O O Fe Fe O O Ni Ni Fe Fe O O O O O O Fe Fe O O Ni Ni Fe Fe O O O O O O Fe Fe O O Ni Ni Fe Fe O O O O O O Fe Fe O O Ni Ni Fe Fe O O O O O O Fe Fe O O Ni Ni Fe Fe O O O O O O Fe Fe O O Ni Ni Fe Fe O O O O O Fe O", "substrate_atoms": 48, "positions_from_the_learned_potential_A": [[4.51, 0.06, 7.53], [3.14, 2.04, 8.07], [0.01, 8.35, 9.73], [2.96, 8.34, 9.73], [1.38, 2.21, 9.81], [1.46, 6.2, 9.67], [4.48, 4.18, 11.75], [2.92, 6.25, 11.81], [2.98, 2.08, 11.84], [4.49, 8.33, 11.9], [0.0, 4.18, 13.91], [2.95, 4.18, 13.91], [1.42, 6.34, 13.91], [1.42, 2.01, 13.91], [4.48, 0.0, 15.93], [2.95, 2.09, 16.0], [2.95, 6.27, 16.0], [4.48, 4.18, 16.08], [0.0, 0.0, 18.09], [2.95, 0.0, 18.09], [1.42, 2.16, 18.09], [1.42, 6.19, 18.09], [4.48, 4.18, 20.1], [2.95, 6.27, 20.18], [2.95, 2.09, 20.18], [4.48, 0.0, 20.25], [0.0, 4.18, 22.27], [2.95, 4.18, 22.27], [1.42, 6.34, 22.27], [1.42, 2.01, 22.27], [4.48, 0.0, 24.28], [2.95, 2.09, 24.36], [2.95, 6.27, 24.36], [4.48, 4.18, 24.43], [0.0, 0.0, 26.44], [2.95, 0.0, 26.44], [1.42, 2.16, 26.44], [1.42, 6.19, 26.44], [4.34, 4.12, 28.49], [3.02, 6.25, 28.47], [2.93, 2.03, 28.55], [4.5, 8.34, 28.61], [0.09, 4.12, 30.34], [2.87, 4.26, 30.88], [1.38, 6.4, 30.38], [1.36, 1.94, 30.55], [2.91, 6.76, 32.3], [4.96, 4.88, 32.47], [5.08, 8.07, 56.47], [5.08, 6.33, 56.22], [5.08, 4.54, 56.37], [0.51, 3.96, 54.97], [3.73, 3.96, 54.97], [2.12, 7.01, 54.53], [5.08, 0.86, 55.0], [0.64, 1.99, 54.91], [0.63, 6.09, 54.89], [3.6, 1.99, 54.91], [3.61, 6.09, 54.89], [2.12, 3.98, 53.68], [5.08, 4.2, 53.49], [2.12, 1.97, 53.7], [5.07, 6.12, 53.4], [2.12, 0.02, 53.41], [5.08, 8.05, 53.45], [3.62, 8.29, 52.03], [0.63, 8.29, 52.03], [5.08, 3.06, 52.01], [2.12, 4.95, 52.05], [3.63, 6.14, 52.03], [3.51, 2.0, 52.03], [0.61, 6.14, 52.03], [0.73, 1.99, 52.03], [5.08, 8.08, 50.65], [2.12, 0.05, 50.66], [5.08, 6.15, 50.58], [2.12, 1.97, 50.58], [5.08, 4.22, 50.51], [2.12, 3.9, 50.51], [0.65, 4.06, 49.12], [3.6, 4.06, 49.12], [2.12, 7.35, 49.12], [5.08, 0.78, 49.12], [0.68, 1.95, 49.12], [0.61, 6.17, 49.12], [3.56, 1.95, 49.12], [3.64, 6.17, 49.12], [2.12, 3.9, 47.72], [5.08, 4.22, 47.73], [2.12, 1.97, 47.65], [5.08, 6.15, 47.65], [2.12, 0.05, 47.58], [5.08, 8.08, 47.58], [3.6, 8.24, 46.19], [0.65, 8.24, 46.19], [5.08, 3.17, 46.19], [2.12, 4.96, 46.19], [3.64, 6.13, 46.19], [3.56, 2.0, 46.19], [0.61, 6.13, 46.19], [0.68, 2.0, 46.19], [5.08, 8.08, 44.8], [2.12, 0.05, 44.8], [5.08, 6.15, 44.72], [2.12, 1.97, 44.72], [5.08, 4.22, 44.65], [2.12, 3.9, 44.65], [0.65, 4.06, 43.26], [3.6, 4.06, 43.26], [2.12, 7.35, 43.26], [5.08, 0.78, 43.26], [0.68, 1.95, 43.26], [0.61, 6.17, 43.26], [3.56, 1.95, 43.26], [3.64, 6.17, 43.26], [2.12, 3.9, 41.87], [5.08, 4.22, 41.87], [2.12, 1.97, 41.79], [5.08, 6.15, 41.79], [2.12, 0.05, 41.72], [5.08, 8.08, 41.72], [3.6, 8.24, 40.33], [0.65, 8.24, 40.33], [5.08, 3.17, 40.33], [2.12, 4.96, 40.33], [3.64, 6.13, 40.33], [3.56, 2.0, 40.33], [0.61, 6.13, 40.33], [0.68, 2.0, 40.33], [5.08, 8.08, 38.94], [2.12, 0.05, 38.94], [5.08, 6.15, 38.86], [2.12, 1.97, 38.86], [5.08, 4.22, 38.79], [2.12, 3.9, 38.79], [0.64, 4.07, 37.41], [3.6, 4.07, 37.4], [2.12, 7.23, 37.47], [5.08, 0.83, 37.42], [0.7, 1.98, 37.4], [0.57, 6.15, 37.41], [3.54, 1.97, 37.4], [3.69, 6.15, 37.41], [2.11, 3.89, 35.98], [5.07, 4.15, 35.98], [2.11, 1.97, 36.01], [5.08, 6.12, 35.85], [2.12, 0.05, 36.0], [5.12, 8.15, 35.83], [3.54, 8.22, 34.67], [0.79, 8.13, 34.56], [5.05, 3.08, 34.47], [2.1, 5.05, 34.52], [3.55, 6.22, 34.62], [3.54, 1.96, 34.46], [0.64, 6.18, 34.59], [0.66, 1.92, 34.41], [2.25, 0.07, 33.17], [2.1, 2.0, 33.1], [2.12, 3.93, 32.95]], "relaxed_positions_A": [[4.51, 0.06, 7.53], [3.14, 2.04, 8.07], [0.01, 8.35, 9.73], [2.96, 8.34, 9.73], [1.38, 2.21, 9.81], [1.46, 6.2, 9.67], [4.48, 4.18, 11.75], [2.92, 6.25, 11.81], [2.98, 2.08, 11.84], [4.49, 8.33, 11.9], [0.0, 4.18, 13.91], [2.95, 4.18, 13.91], [1.42, 6.34, 13.91], [1.42, 2.01, 13.91], [4.48, 0.0, 15.93], [2.95, 2.09, 16.0], [2.95, 6.27, 16.0], [4.48, 4.18, 16.08], [0.0, 0.0, 18.09], [2.95, 0.0, 18.09], [1.42, 2.16, 18.09], [1.42, 6.19, 18.09], [4.48, 4.18, 20.1], [2.95, 6.27, 20.18], [2.95, 2.09, 20.18], [4.48, 0.0, 20.25], [0.0, 4.18, 22.27], [2.95, 4.18, 22.27], [1.42, 6.34, 22.27], [1.42, 2.01, 22.27], [4.48, 0.0, 24.28], [2.95, 2.09, 24.36], [2.95, 6.27, 24.36], [4.48, 4.18, 24.43], [0.0, 0.0, 26.44], [2.95, 0.0, 26.44], [1.42, 2.16, 26.44], [1.42, 6.19, 26.44], [4.31, 4.11, 28.5], [3.0, 6.25, 28.48], [2.92, 2.0, 28.54], [4.5, 8.33, 28.61], [0.06, 4.13, 30.33], [2.85, 4.25, 30.96], [1.38, 6.39, 30.41], [1.33, 1.95, 30.52], [2.97, 6.74, 32.34], [4.97, 4.87, 32.51], [5.09, 8.08, 56.46], [5.08, 6.34, 56.22], [5.08, 4.55, 56.37], [0.51, 3.97, 54.97], [3.73, 3.97, 54.97], [2.12, 7.02, 54.53], [5.08, 0.87, 55.0], [0.64, 2.0, 54.9], [0.63, 6.1, 54.88], [3.61, 2.0, 54.9], [3.62, 6.1, 54.88], [2.12, 3.99, 53.68], [5.08, 4.21, 53.49], [2.12, 1.98, 53.7], [5.08, 6.13, 53.39], [2.13, 0.03, 53.41], [5.08, 8.06, 53.45], [3.62, 8.3, 52.03], [0.63, 8.3, 52.03], [5.08, 3.07, 52.01], [2.12, 4.95, 52.05], [3.63, 6.15, 52.03], [3.52, 2.0, 52.03], [0.62, 6.15, 52.03], [0.74, 2.0, 52.03], [5.08, 8.09, 50.65], [2.13, 0.06, 50.65], [5.08, 6.16, 50.58], [2.13, 1.98, 50.58], [5.08, 4.23, 50.51], [2.13, 3.91, 50.51], [0.65, 4.07, 49.12], [3.6, 4.07, 49.11], [2.13, 7.36, 49.12], [5.08, 0.79, 49.11], [0.69, 1.96, 49.11], [0.61, 6.18, 49.11], [3.57, 1.96, 49.11], [3.64, 6.18, 49.11], [2.13, 3.91, 47.72], [5.08, 4.23, 47.72], [2.13, 1.98, 47.65], [5.08, 6.16, 47.65], [2.13, 0.06, 47.58], [5.08, 8.09, 47.58], [3.6, 8.25, 46.19], [0.65, 8.25, 46.18], [5.08, 3.18, 46.19], [2.13, 4.96, 46.18], [3.64, 6.14, 46.18], [3.57, 2.0, 46.18], [0.61, 6.14, 46.18], [0.69, 2.01, 46.18], [5.08, 8.09, 44.79], [2.13, 0.06, 44.79], [5.08, 6.16, 44.72], [2.13, 1.98, 44.72], [5.08, 4.23, 44.65], [2.13, 3.91, 44.65], [0.65, 4.07, 43.26], [3.6, 4.07, 43.26], [2.13, 7.36, 43.26], [5.08, 0.79, 43.25], [0.69, 1.96, 43.25], [0.61, 6.18, 43.25], [3.57, 1.96, 43.26], [3.64, 6.18, 43.26], [2.13, 3.91, 41.86], [5.08, 4.23, 41.86], [2.13, 1.98, 41.79], [5.08, 6.16, 41.79], [2.13, 0.06, 41.72], [5.08, 8.09, 41.72], [3.6, 8.25, 40.33], [0.65, 8.25, 40.33], [5.08, 3.18, 40.33], [2.13, 4.96, 40.32], [3.64, 6.14, 40.32], [3.57, 2.0, 40.33], [0.61, 6.14, 40.33], [0.69, 2.01, 40.33], [5.08, 8.09, 38.93], [2.13, 0.06, 38.93], [5.08, 6.16, 38.86], [2.13, 1.98, 38.86], [5.08, 4.23, 38.79], [2.13, 3.91, 38.79], [0.64, 4.08, 37.39], [3.6, 4.08, 37.39], [2.12, 7.19, 37.48], [5.09, 0.89, 37.44], [0.69, 2.01, 37.39], [0.58, 6.13, 37.43], [3.56, 2.01, 37.39], [3.68, 6.14, 37.43], [2.11, 3.96, 35.98], [5.08, 4.16, 35.99], [2.13, 2.01, 36.0], [5.08, 6.16, 35.85], [2.13, 0.02, 36.0], [5.13, 8.19, 35.87], [3.58, 8.25, 34.66], [0.77, 8.18, 34.58], [5.07, 3.01, 34.56], [2.1, 5.1, 34.48], [3.55, 6.25, 34.66], [3.55, 1.95, 34.47], [0.66, 6.24, 34.62], [0.68, 1.9, 34.41], [2.28, 0.0, 33.18], [2.1, 1.95, 33.11], [2.15, 3.9, 32.9]], "largest_force_eV_per_A": 0.074}, "notes_on_the_results": {"warnings": ["Cu₃TaTe₄'s bare levels, and so the dipole, are those of its partly filled plane, and may be far from a real surface's. So may the line-up, where the crystals hardly bond.", "NiFe₂O₄'s bare levels, and so the dipole, are those of its partly filled plane, and may be far from a real surface's. So may the line-up, where the crystals hardly bond."]}, "run_times": ["structure search with the learned potential PET-MAD and D3 (160 atoms): 439 s on 16 vCPUs (AMD EPYC).", "r²SCAN+rVV10 potentials and edges of a bulk crystal in our DFT code, 2 runs (8 to 14 atoms): 8 to 14 s each on 16 vCPUs (AMD EPYC).", "HSE06 band edges of a bulk crystal in our DFT code, 2 runs (8 to 14 atoms): 18 to 34 s each on 16 vCPUs (AMD EPYC).", "r²SCAN+rVV10 relaxation of a slab in our DFT code, 3 runs (48 to 160 atoms): 63 to 3,081 s each on 16 vCPUs (AMD EPYC, Intel Xeon).", "r²SCAN+rVV10 single point of a slab in our DFT code (160 atoms): 767 s on 60 vCPUs (AMD EPYC).", "r²SCAN+rVV10 single point of a slab in our DFT code, 2 runs (48 to 112 atoms): 59 to 504 s each on 16 vCPUs (Intel Xeon)."]}